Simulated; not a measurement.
{"formula": "Y10RuGa3", "space_group": "P6_3/mmc", "property": "orbital make-up of the electronic states", "method": {"name": "r²SCAN, with Löwdin's projections of the states", "program": "our DFT code", "known_error": "In our tests on 61 crystals, our DFT code and VASP agreed within 0.05 eV on a centre and 1 point on a share nine times in ten, but another choice of orbitals often changes a share by 10 to 60% of itself, and typically moves a centre by 0.1 eV, or by 0.3 for an early metal's d and 0.7 for a metal's p."}, "notes": ["Our DFT code projects the states on free atoms' orbitals, made orthogonal by Löwdin's method, and our own script averages over energy, so counts and shares are approximate.", "A shell's centre is the mean energy of the middle 80% of its filled states, over all its element's atoms, and its marks are the means around their 10% and 90% points. Its count includes its share of the bonds, so a formally empty shell has one too.", "Energies are from the Fermi level, and states are counted down to −12 eV, or −17 for Y 4d, Ga 4s and Ga 4p. A shell may have gaps between its marks, so its centre is a mean and needn't be a level. Weight in a distant band can pull a mark far out, and the centre too.", "Densities of states are of both spins, and are converged to about 5%, except beside narrow peaks and in dips. Those at the Fermi level are averaged over about 0.1 eV, so beside a steep edge they take in its tail.", "The rest of the states lies in shells that aren't named, such as most elements' outer s, or in no orbital, as between the atoms. Most metals' empty p shells aren't projected on, so their neighbours' counts and shares take in part of that weight.", "The d shell of Y is wide enough to take in part of the neighbours' states, so its weight in the filled states and at the Fermi level can be too high."], "structure": {"cell": {"a": 9.671, "c": 9.335}, "sites": [["Y", "2a", 0, 0, 0], ["Y", "6h", 0.5404, 0.0808, 0.25], ["Y", "12k", 0.2078, 0.4156, 0.0592], ["Ru", "2c", "1/3", "2/3", 0.25], ["Ga", "6h", 0.8786, 0.7572, 0.25]], "relaxed_in": "r²SCAN", "starting_structure": "a guess, made by putting other elements into another crystal's structure, and relaxing or resizing it with learned potentials"}, "values": {"filled_shells": {"Y 4d": {"electrons_per_atom": 2.0, "centre_eV": -1.36, "lower_mark_eV": -3.5, "upper_mark_eV": -0.3}, "Ru 4d": {"electrons_per_atom": 7.5, "centre_eV": -2.28, "lower_mark_eV": -2.7, "upper_mark_eV": -1.4}, "Ga 4s": {"electrons_per_atom": 1.2, "centre_eV": -6.18, "lower_mark_eV": -7.2, "upper_mark_eV": -4.0}, "Ga 4p": {"electrons_per_atom": 2.5, "centre_eV": -1.73, "lower_mark_eV": -3.5, "upper_mark_eV": -0.5}}, "states_at_the_fermi_level_per_eV_per_atom": 0.84, "mean_states_per_eV_per_atom_in_ranges_from_the_fermi_level": {"−1.5 to 0 eV": 0.87, "−0.3 to 0 eV": 0.71, "0 to 0.3 eV": 1.03, "0 to 1.5 eV": 1.06}, "shares_at_the_fermi_level_percent": {"Y 4d": 73, "Ga 4p": 14, "Ru 4d": 2, "Ga 4s": 1, "the rest": 11}, "states_at_the_fermi_level_per_eV_per_atom_of_its_element": {"Y 4d": 0.85, "Ru 4d": 0.2, "Ga 4s": 0.031, "Ga 4p": 0.53}}, "ground_state": {"method": "r²SCAN", "program": "our DFT code", "energy_above_hull_meV_per_atom": 39, "magnetic_order": "none"}, "notes_on_the_results": {"notes": ["Within 1.5 eV of the Fermi level the density of states, per eV and atom and averaged over about 0.1 eV, is highest (1.78) at +1.30 eV. Within 1.5 eV of the Fermi level it is lowest (0.62) at −1.35 eV."]}, "run_times": {"this_property": ["Our DFT code, r²SCAN single point with density of states (28 atoms, 100 k-points, 448-point k-mesh for the density of states): 1.8 min on 16 vCPUs (Intel Xeon)."]}}